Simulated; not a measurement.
{"formula": "Cs2SnTe3O12", "space_group": "R-3m", "property": "band gap", "method": {"name": "HSE06, without phonons or spin–orbit coupling, but for the values that name the coupling", "program": "dft", "known_error": "In our tests on 31 oxides and halides of Zn, Cd, Ga, In, Ge, Sn or Sb, HSE06's gap was nearly always narrower than the measured one, by 0.55 eV on average."}, "notes": ["HSE06's band edges were sought on its k-mesh, at points where the ground state's bands lie at or near their edges, and where its own levels pointed to a narrower gap. So a place that symmetry doesn't fix is usually taken from those bands, and is only rough.", "The change that spin–orbit coupling makes to the gap is from HSE06 made self-consistent with it.", "Coordinates of k are in the reciprocal axes of the conventional cell."], "structure": {"cell": {"a": 7.264, "c": 17.749}, "sites": [["Cs", "6c", 0, 0, 0.3751], ["Sn", "3a", 0, 0, 0], ["Te", "9d", 0.5, 0, 0.5], ["O", "18h", 0.1301, 0.8699, 0.1877], ["O", "18h", 0.1363, 0.8637, 0.9369]], "relaxed_in": "r²SCAN", "starting_structure": "a guess, made by putting other elements into another crystal's structure, and relaxing or resizing it with learned potentials"}, "values": {"band_gap_eV": 2.62, "gap_type": "indirect", "valence_top_at": "near k = (0.28, 0, 1.28)", "conduction_bottom_at": "Γ", "least_direct_gap_eV": 2.86, "least_direct_gap_at": "Γ", "band_gap_with_spin_orbit_eV": 2.63, "least_direct_gap_with_spin_orbit_eV": 2.87}, "ground_state": {"method": "r²SCAN", "program": "dft", "energy_above_hull_meV_per_atom": 0, "band_gap_eV": 1.6, "band_gap_with_spin_orbit_eV": 1.61, "magnetic_order": "none"}, "run_times": {"this_property": ["HSE06 single point with band energies, 2 runs (18 atoms): 10 s (16 k-points, bands at 1 k-point) and 28 s (50 k-points, bands at 3 k-points) on 16 vCPUs (AMD EPYC).", "HSE06+SOC single point with band energies (18 atoms, 16 k-points, bands at 1 k-point): 75 s on 16 vCPUs (AMD EPYC).", "Together these used 30 vCPU-minutes."]}}